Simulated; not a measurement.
{"series": "Wet etching by peracetic acid with HF, as an oxidant, with 3 further water molecules: Si–H, with OH or F on the centre", "what_changes": "the number of F groups on the centre", "about": "These values are gathered from the members' own records, and the series may have further members that aren't given here. A pair of members is compared in the methods that have both. The methods disagree on it if two put it in opposite orders, each by more than any stated margin, and it's otherwise too close to tell if one is within that margin. Signs are counted likewise. A percentage is null where the mean size is within the margin. Agreement between methods doesn't show that they're right.", "quantities": [{"quantity": "the free-energy barrier at 25 °C, in kJ/mol, as the largest rise from the separate reactants, their complex or an intermediate", "methods_and_checks": ["Each cluster is a free molecule, whose name gives the bond that breaks after a dash, or as atoms 1 and 2 of its SMILES, and one step's rate isn't a film's etch rate. The functionals' values are def2-TZVPD single points by PySCF 2.15.1, in SMD water unless another continuum is named, on B3LYP-D4's structures, which a learned potential proposed, and with B3LYP-D4's vibrations. Any CCSD(T) is Psi4 1.11's DLPNO, with MP2's correction to the basis limit and ωB97M-V's solvation. The separate reactants are the cluster alone, and the etchant with its waters, each at 1 mol/L but for water, which is pure. Every method's barrier is along the path whose top is the lowest found by ωB97M-V, though it may start from a minimum beside that path, and every method's highest free energy is on that same path, which needn't be the lowest by the other methods. These calculations missed their check against measurements. ωB97M-V's barriers are 13 kJ/mol (17%) off on average for molecules in water, and order 49 of 53 clearly different pairs rightly, but its differences are about as far off as the measured ones are large. Against films' etch rates it's 27 kJ/mol (30%) off for Si, Ge and their compounds, and 44 (54%) too low for metals' oxides. It orders only 24 of 35 clear pairs of films rightly, and wrongly makes nitride faster than silica in dilute HF, and Ge slower than Si in H₂O₂.", "In our oxidations by peroxides, ωB97M-V is on average 14 kJ/mol (about 12% of the barrier) above CCSD(T) at 100 highest saddles whose O–O is over 1.7 Å, by up to 49, but on average level with it at 292 shorter ones. So a barrier with a long O–O is probably too high, and its choice between two mechanisms with unlike O–O lengths is unreliable.", "The products' complex is the lowest oxidised form that was found, which may lie further steps beyond the last saddle.", "The etchant's parts start together, and the cost of bringing them together from a dilute bath is left out."], "members": [{"member": "Si(OH)₃–H", "note": "Oxidation in several steps. Its zero leaves out the coming together of C₂H₄O₃ and HF from a dilute bath, whose free energy is +7 kJ/mol by ωB97M-V at 1 mol/L, from three waters round each.", "ωB97M-V": 103.3, "PBE0-D3(BJ)": 80.2, "r²SCAN-D4": 53.4, "LC-ωPBE-D3(BJ)": 119.0, "ωB97M-V in C-PCM": 108.2}, {"member": "SiF₃–H", "note": "Oxidation in several steps. Its zero leaves out the coming together of C₂H₄O₃ and HF from a dilute bath, whose free energy is +7 kJ/mol by ωB97M-V at 1 mol/L, from three waters round each.", "ωB97M-V": 74.8, "LC-ωPBE-D3(BJ)": 89.6, "ωB97M-V in C-PCM": 86.8}]}, {"quantity": "the path's highest free energy above the separate reactants at 25 °C, in kJ/mol", "methods_and_checks": ["Each cluster is a free molecule, whose name gives the bond that breaks after a dash, or as atoms 1 and 2 of its SMILES, and one step's rate isn't a film's etch rate. The functionals' values are def2-TZVPD single points by PySCF 2.15.1, in SMD water unless another continuum is named, on B3LYP-D4's structures, which a learned potential proposed, and with B3LYP-D4's vibrations. Any CCSD(T) is Psi4 1.11's DLPNO, with MP2's correction to the basis limit and ωB97M-V's solvation. The separate reactants are the cluster alone, and the etchant with its waters, each at 1 mol/L but for water, which is pure. Every method's barrier is along the path whose top is the lowest found by ωB97M-V, though it may start from a minimum beside that path, and every method's highest free energy is on that same path, which needn't be the lowest by the other methods. These calculations missed their check against measurements. ωB97M-V's barriers are 13 kJ/mol (17%) off on average for molecules in water, and order 49 of 53 clearly different pairs rightly, but its differences are about as far off as the measured ones are large. Against films' etch rates it's 27 kJ/mol (30%) off for Si, Ge and their compounds, and 44 (54%) too low for metals' oxides. It orders only 24 of 35 clear pairs of films rightly, and wrongly makes nitride faster than silica in dilute HF, and Ge slower than Si in H₂O₂.", "In our oxidations by peroxides, ωB97M-V is on average 14 kJ/mol (about 12% of the barrier) above CCSD(T) at 100 highest saddles whose O–O is over 1.7 Å, by up to 49, but on average level with it at 292 shorter ones. So a barrier with a long O–O is probably too high, and its choice between two mechanisms with unlike O–O lengths is unreliable.", "The products' complex is the lowest oxidised form that was found, which may lie further steps beyond the last saddle.", "The etchant's parts start together, and the cost of bringing them together from a dilute bath is left out."], "members": [{"member": "Si(OH)₃–H", "ωB97M-V": 103.3, "PBE0-D3(BJ)": 80.2, "r²SCAN-D4": 53.4, "LC-ωPBE-D3(BJ)": 119.0, "ωB97M-V in C-PCM": 108.2}, {"member": "SiF₃–H", "ωB97M-V": 72.3, "LC-ωPBE-D3(BJ)": 88.6, "ωB97M-V in C-PCM": 86.8}]}]}